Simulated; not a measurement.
{"formula": "InRh3Te5", "space_group": "P2/m", "property": "orbital make-up of the electronic states", "method": {"name": "r²SCAN, with Löwdin's projections of the states", "program": "our DFT code", "known_error": "In our tests on 61 crystals, our DFT code and VASP agreed within 0.05 eV on a centre and 1 point on a share nine times in ten, but another choice of orbitals often changes a share by 10 to 60% of itself, and typically moves a centre by 0.1 eV, or by 0.3 for an early metal's d and 0.7 for a metal's p."}, "notes": ["Our DFT code projects the states on free atoms' orbitals, made orthogonal by Löwdin's method, and our own script averages over energy, so counts and shares are approximate.", "A shell's centre is the mean energy of the middle 80% of its filled states, over all its element's atoms, and its marks are the means around their 10% and 90% points. Its count includes its share of the bonds, so a formally empty shell has one too.", "Energies are from the Fermi level, and states are counted down to −12 eV, or −17 for In 5s, In 5p, Te 5s and Te 5p. A shell may have gaps between its marks, so its centre is a mean and needn't be a level. Weight in a distant band can pull a mark far out, and the centre too.", "Densities of states are of both spins, and are converged to about 5%, except beside narrow peaks and in dips. Those at the Fermi level are averaged over about 0.1 eV, so beside a steep edge they take in its tail.", "The rest of the states lies in shells that aren't named, such as most elements' outer s, or in no orbital, as between the atoms. Most metals' empty p shells aren't projected on, so their neighbours' counts and shares take in part of that weight.", "These states are calculated without spin–orbit coupling, which would split In 5p and Te 5p."], "structure": {"cell": {"a": 5.46, "b": 3.981, "c": 19.497, "beta": 91.43}, "sites": [["In", "2m", 0.2318, 0, 0.2133], ["Rh", "1a", 0, 0, 0], ["Rh", "1h", 0.5, 0.5, 0.5], ["Rh", "2m", 0.0077, 0, 0.664], ["Rh", "2n", 0.4732, 0.5, 0.837], ["Te", "2m", 0.1981, 0, 0.8776], ["Te", "2m", 0.2188, 0, 0.5432], ["Te", "2n", 0.2728, 0.5, 0.7156], ["Te", "2n", 0.2851, 0.5, 0.0472], ["Te", "2n", 0.2853, 0.5, 0.3744]], "relaxed_in": "r²SCAN", "starting_structure": "a guess, made by putting other elements into another crystal's structure, and relaxing or resizing it with learned potentials"}, "values": {"filled_shells": {"In 5s": {"electrons_per_atom": 1.4, "centre_eV": -5.22, "lower_mark_eV": -7.2, "upper_mark_eV": -2.3}, "In 5p": {"electrons_per_atom": 1.8, "centre_eV": null, "lower_mark_eV": null, "upper_mark_eV": -0.7}, "Rh 4d": {"electrons_per_atom": 8.4, "centre_eV": -3.04, "lower_mark_eV": -5.2, "upper_mark_eV": -1.5}, "Te 5s": {"electrons_per_atom": 1.8, "centre_eV": -12.26, "lower_mark_eV": -13.5, "upper_mark_eV": -8.0}, "Te 5p": {"electrons_per_atom": 4.0, "centre_eV": -4.11, "lower_mark_eV": -6.3, "upper_mark_eV": -1.4}}, "states_at_the_fermi_level_per_eV_per_atom": 0.39, "mean_states_per_eV_per_atom_in_ranges_from_the_fermi_level": {"−1.5 to 0 eV": 0.41, "−0.3 to 0 eV": 0.31, "0 to 0.3 eV": 0.46, "0 to 1.5 eV": 0.56}, "shares_at_the_fermi_level_percent": {"Rh 4d": 42, "Te 5p": 39, "Te 5s": 8, "In 5p": 5, "In 5s": 1, "the rest": 4}, "states_at_the_fermi_level_per_eV_per_atom_of_its_element": {"In 5s": 0.034, "In 5p": 0.19, "Rh 4d": 0.5, "Te 5s": 0.059, "Te 5p": 0.28}}, "ground_state": {"method": "r²SCAN", "program": "our DFT code", "energy_above_hull_meV_per_atom": 0, "magnetic_order": "none"}, "notes_on_the_results": {"notes": ["Part of In 5p lies far down, among the s bands, which pull its lower mark down to −10.8 eV, and can pull its centre too, which comes out at −3.33 eV, so neither is given as a value.", "Within 1.5 eV of the Fermi level the density of states, per eV and atom and averaged over about 0.1 eV, is highest (0.77) at the lower end of that range. Within 1.5 eV of the Fermi level it is lowest (0.18) at −0.55 eV."]}, "run_times": {"this_property": ["Our DFT code, r²SCAN single point with density of states (18 atoms, 189 k-points, 816-point k-mesh for the density of states): 1.8 min on 16 vCPUs (AMD EPYC)."]}}